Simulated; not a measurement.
{"title": "Diffusion of P through WC, as an interstitial", "series": ["Light impurities in WC, between the sites", "P in conducting carbides, between the sites"], "method": "Plane-wave PAW DFT in VASP 6.6.1, in a neutral periodic cell of the ideal crystal, of fixed size, with no spin–orbit coupling. The supercells have no spin, though PBEsol tested the guest's main structures for a moment. The learned potentials PET-OMat-S 1.0 and PET-MAD-S 1.6 proposed structures and shaped the optimiser's steps, and give none of the values. r²SCAN relaxed them with quicker settings: a coarse 2×2×2 k-mesh, a smearing of 0.2 eV, a cutoff of 400 eV, and softer PAW datasets, some with fewer semicore shells. Those also gave the guest's force constants, by central differences with the host held still. Its final energies are single points at 500 eV, with the recommended or harder datasets, on a 5×5×5 mesh in the coarse mesh's density (Harris's energy), extrapolated from a smearing of 0.1 eV to none. For those each structure was given any symmetry that it had within 0.1 Å, and stretched to those datasets' lattice, which was relaxed at 800 eV. r²SCAN+rVV10, PBEsol and RPBE gave single points at those structures on the coarse mesh, stretched to each one's own lattice (for r²SCAN+rVV10 only to first order, by the pressure), and take r²SCAN's correction for the mesh and its force constants. Each relaxed its own gases and elements.", "search": "Between them the potentials found 40 forms and tried 293 paths. r²SCAN's runs on those that could matter numbered 66 for single points, 8 for relaxations and 8 for searches for saddles. Each new saddle that converged was followed down to its ends. Twenty random cases were searched again, harder and from another seed but with the same potentials. They gave no path that was over 0.02 eV (1%) lower. The guest may push out a host atom that stays near, but the crystal has no other defect. In a real film, grain boundaries are often much faster than the lattice.", "definitions": "A migration barrier is the highest saddle of the lowest path found on which the guest can travel without end in those directions, over its lowest form. Directions are on the conventional cell's three axes. The diffusivity is a lone interstitial's, from harmonic transition-state theory for each hop found, summed over the crystal's network of them. It counts only the guest's own vibrations, and leaves out the host's, tunnelling, recrossing, expansion, melting and changes of phase. The theory fails where a barrier is under a few kT, and an error of 0.1 eV is 0.75 decades at 400 °C. The activation energy and D₀ are those of the tangent to ln D against 1/kT. The permeability is the interstitials' steady flux times a film's thickness, with 1 bar of each named gas on one side and no guest on the other. It assumes a dilute solution, surfaces in equilibrium with the gases, and that no compound of the guest forms, so under a reactive gas it's only a coefficient, to be scaled down to the guest's real activity. A relaxation volume is the defect's swelling of the crystal at a fixed shape: the rise in the cell's pressure times its volume, over the bulk modulus for an even scaling of the perfect crystal. A free crystal's can differ much where the crystal is anisotropic or its atoms shift under pressure, and a small one even in sign. The strain energy is roughly what the even swelling would release, and hasn't been taken off.", "known_errors": "We found no sound measurement for this sort of guest and host, so these values are unchecked. In tests, a still finer mesh moved barriers by up to 0.04 eV (3%) in eight cases, harder datasets at 600 eV by up to 0.01 eV (1%) in six, and a self-consistent density by as much in five. The fine mesh's own correction can be 0.2 eV (about 10%), so the path that the coarse one chose may not be quite the lowest. The cell's size wasn't tested. Relaxation volumes come from the coarse mesh, and were up to 12% off for five interstitials, and probably about 20% for copper's vacancy, though one doubtful test gave 50%. A hop that seemed to lie well under the highest had only one single point, which can miss its top.", "doubts": ["Some of these results are doubtful; see the notes after them."], "host": {"name": "WC", "structure": "WC type", "space_group": "P-6m2 (187)", "r²SCAN lattice constants, Å": [2.917, 2.917, 2.839], "r²SCAN bulk modulus, under a uniform stretch with no relaxation, GPa": 405, "supercell": "128 sites, about 11 Å or more from their images", "formation energy, eV per atom": {"r²SCAN": -0.21, "r²SCAN+rVV10": -0.21, "PBEsol": -0.23, "RPBE": -0.19}, "r²SCAN mean Bader charges, e": {"W": 1.43, "C": -1.43}}, "traps": "In r²SCAN, the C vacancy binds this guest by 7.44 eV. In r²SCAN, the W vacancy binds this guest by 6.75 eV. With vacancies in equilibrium, r²SCAN has at most about 10^-36 of the guests as interstitials at 400 °C. So a measured diffusivity would be that much lower, unless the guest moves faster with vacancies, which wasn't calculated. Such traps lower the effective diffusivity, but not the steady permeation by interstitials.", "values": {"migration barrier within the (0 0 1) plane, eV": {"static": {"r²SCAN": 2.28, "r²SCAN+rVV10": 2.24, "PBEsol": 1.84, "RPBE": 2.16}, "with zero-point energies": {"r²SCAN": 2.26, "r²SCAN+rVV10": 2.22, "PBEsol": 1.83, "RPBE": 2.15}}, "migration barrier in all three dimensions, eV": {"static": {"r²SCAN": 4.44, "r²SCAN+rVV10": 4.48, "PBEsol": 4.66, "RPBE": 4.45}, "with zero-point energies": {"r²SCAN": 4.44, "r²SCAN+rVV10": 4.48, "PBEsol": 4.65, "RPBE": 4.45}}, "agreement": "r²SCAN, r²SCAN+rVV10, PBEsol and RPBE put the lowest static barrier from 1.84 to 2.28 eV, a spread of 19% of r²SCAN's value.", "diffusivity in the fastest direction": {"direction, in r²SCAN at 400 °C": "within the (0 0 1) plane", "log₁₀ D, with D in m²/s": {"100 °C": {"r²SCAN": -37.8, "r²SCAN+rVV10": -37.2, "PBEsol": -32.0, "RPBE": -36.3}, "400 °C": {"r²SCAN": -24.2, "r²SCAN+rVV10": -23.8, "PBEsol": -21.0, "RPBE": -23.4}, "800 °C": {"r²SCAN": -17.9, "r²SCAN+rVV10": -17.7, "PBEsol": -15.9, "RPBE": -17.4}}, "activation energy at 400 °C, eV": {"r²SCAN": 2.25, "r²SCAN+rVV10": 2.21, "PBEsol": 1.83, "RPBE": 2.15}, "log₁₀ D₀ at 400 °C, with D₀ in m²/s": {"r²SCAN": -7.3, "r²SCAN+rVV10": -7.3, "PBEsol": -7.3, "RPBE": -7.3}}, "diffusivity in the slowest direction": {"direction, in r²SCAN at 400 °C": "along [0 0 1]", "log₁₀ D, with D in m²/s": {"100 °C": {"r²SCAN": -66.8, "r²SCAN+rVV10": -67.4, "PBEsol": -69.7, "RPBE": -66.9}, "400 °C": {"r²SCAN": -40.1, "r²SCAN+rVV10": -40.4, "PBEsol": -41.6, "RPBE": -40.1}, "800 °C": {"r²SCAN": -27.7, "r²SCAN+rVV10": -27.9, "PBEsol": -28.6, "RPBE": -27.7}}, "activation energy at 400 °C, eV": {"r²SCAN": 4.44, "r²SCAN+rVV10": 4.48, "PBEsol": 4.66, "RPBE": 4.44}, "log₁₀ D₀ at 400 °C, with D₀ in m²/s": {"r²SCAN": -6.9, "r²SCAN+rVV10": -6.9, "PBEsol": -6.8, "RPBE": -6.8}}, "log₁₀ of the permeability in the fastest direction, in atoms m⁻¹ s⁻¹": {"under P₂": {"100 °C": {"r²SCAN": -82.5, "r²SCAN+rVV10": -80.0, "PBEsol": -72.1, "RPBE": -81.6}, "400 °C": {"r²SCAN": -38.1, "r²SCAN+rVV10": -36.7, "PBEsol": -32.4, "RPBE": -37.6}, "800 °C": {"r²SCAN": -17.5, "r²SCAN+rVV10": -16.6, "PBEsol": -13.9, "RPBE": -17.2}}, "under PH₃ and H₂": {"100 °C": {"r²SCAN": -88.8, "r²SCAN+rVV10": -86.3, "PBEsol": -79.8, "RPBE": -85.7}, "400 °C": {"r²SCAN": -39.2, "r²SCAN+rVV10": -37.8, "PBEsol": -34.2, "RPBE": -37.5}, "800 °C": {"r²SCAN": -16.1, "r²SCAN+rVV10": -15.2, "PBEsol": -13.0, "RPBE": -15.1}}}}, "the lowest form, in r²SCAN": {"form": "The guest is on a site of C, 0.06 Å from its centre. Site with no atom of its own within 0.7 Å: C (2.8 Å from the guest). An atom of C (2.9 Å from the guest) lies off the sites, or shares one. An atom of C (2.9 Å from the guest) lies off the sites, or shares one.", "guest's nearest atoms' distances, Å": {"W": [2.32, 2.32, 2.33, 2.33, 2.33, 2.34], "C": [2.86, 2.86, 2.89, 2.92, 2.92, 2.97, 2.97, 2.97, 2.97]}, "guest's Bader charge, e": -0.87, "guest's Bader volume, Å³": 12.6, "quanta of the guest's vibrations, meV": [59, 62, 64], "relaxation volume, Å³": 16.7, "strain energy of the fixed cell, eV": 0.26, "atoms around the guest (x y z from it, Å)": "W -1.53 0.85 -1.52; W 1.53 0.85 -1.52; W 0.00 -1.86 1.40; W -1.66 0.88 1.39; W 1.66 0.88 1.39; W 0.00 -1.78 -1.51; C -0.65 -0.22 2.78; C 0.65 -0.22 2.78; C 0.00 -0.03 -2.89; C -1.49 2.52 -0.06; C 1.49 2.52 -0.06; C 2.97 -0.03 -0.06; C -2.97 -0.03 -0.06; C 1.47 -2.58 -0.05; C -1.47 -2.58 -0.05"}, "the highest saddle for travel in all three dimensions, in r²SCAN": {"on a hop in which": "an atom of W moves 0.37 Å", "form": "The guest lies 1.11 Å from the nearest site, which is one of W. Site with no atom of its own within 0.7 Å: W (1.1 Å from the guest). An atom of W (2.1 Å from the guest) lies off the sites, or shares one.", "guest's nearest atoms' distances, Å": {"C": [1.72, 1.72], "W": [2.06, 2.24, 2.24]}, "guest's Bader charge, e": 0.94, "guest's Bader volume, Å³": 8.8, "quanta of the guest's vibrations, meV": [42, 60, 96], "relaxation volume, Å³": 19.0, "strain energy of the fixed cell, eV": 0.34, "atoms around the guest (x y z from it, Å)": "C 0.00 0.76 -1.55; C 0.00 0.76 1.55; W 0.00 -2.06 0.00; W -1.58 1.58 0.00; W 1.58 1.58 0.00; C 1.55 -2.02 -1.48; C 1.55 -2.02 1.48; C -1.55 -2.02 -1.48; C -1.55 -2.02 1.48; W 0.00 -1.11 -2.80; W 0.00 -1.11 2.80; W 2.92 -1.11 0.00; W -2.92 -1.11 0.00; C 2.93 0.59 -1.42; C 2.93 0.59 1.42; C -2.93 0.59 -1.42; C -2.93 0.59 1.42"}, "path": {"about": "These hops can be repeated without end, with any steps between forms that differ by under 0.35 Å, which are taken to have no barrier and aren't listed. Energies here are r²SCAN's with the quicker settings, which can be 0.1 eV or more off, over form A, which is the lowest. A form with no energy wasn't fully relaxed in DFT, and its shape may be a learned potential's.", "forms": {"A": {"energy, eV": 0.0, "form": "The guest is on a site of C, 0.06 Å from its centre. Site with no atom of its own within 0.7 Å: C (2.8 Å from the guest). An atom of C (2.9 Å from the guest) lies off the sites, or shares one. An atom of C (2.9 Å from the guest) lies off the sites, or shares one.", "guest's nearest atoms' distances, Å": {"W": [2.32, 2.32, 2.33, 2.33, 2.33, 2.34], "C": [2.86, 2.86, 2.89, 2.92, 2.92, 2.97, 2.97, 2.97, 2.97]}}, "B": {"energy, eV": null, "form": "The guest is on a site of C, 0.07 Å from its centre. An atom of C (2.2 Å from the guest) lies off the sites, or shares one.", "guest's nearest atoms' distances, Å": {"C": [2.15, 2.7], "W": [2.29, 2.33, 2.33, 2.35, 2.39, 2.39]}}, "C": {"energy, eV": null, "form": "The guest is on a site of C, 0.09 Å from its centre. An atom of C (2.0 Å from the guest) lies off the sites, or shares one.", "guest's nearest atoms' distances, Å": {"C": [1.96], "W": [2.29, 2.32, 2.32, 2.36, 2.38, 2.38]}}, "D": {"energy, eV": 0.32, "form": "The guest is on a site of C, 0.13 Å from its centre. An atom of C (2.0 Å from the guest) lies off the sites, or shares one.", "guest's nearest atoms' distances, Å": {"C": [1.99], "W": [2.25, 2.25, 2.35, 2.35, 2.35, 2.35]}}, "E": {"energy, eV": 2.14, "form": "The guest lies 1.27 Å from the nearest site, which is one of C. Site with no atom of its own within 0.7 Å: C (1.3 Å from the guest). An atom of C (2.5 Å from the guest) lies off the sites, or shares one.", "guest's nearest atoms' distances, Å": {"C": [1.97, 2.0, 2.53], "W": [2.23, 2.23, 2.24, 2.24]}}, "F": {"energy, eV": 0.13, "form": "The guest lies 1.68 Å from the nearest site, which is one of C.", "guest's nearest atoms' distances, Å": {"C": [1.79, 1.79, 1.79]}}}, "hops": [{"from": "A", "to": "B", "top, eV": null, "note": "No saddle was shown to join these forms. The path is a learned potential's or a straight one, which DFT checked only by single points."}, {"from": "C", "to": "D", "top, eV": null, "note": "No saddle was shown to join these forms. The path is a learned potential's or a straight one, which DFT checked only by single points."}, {"from": "D", "to": "E", "in which": "the guest moves 1.21 Å", "top, eV": 2.19}, {"from": "E", "to": "F", "top, eV": null, "note": "No saddle was shown to join these forms. The path is a learned potential's or a straight one, which DFT checked only by single points."}, {"from": "F", "to": "E", "top, eV": null, "note": "No saddle was shown to join these forms. The path is a learned potential's or a straight one, which DFT checked only by single points."}, {"from": "E", "to": "D", "in which": "the guest moves 1.21 Å", "top, eV": 2.19}, {"from": "D", "to": "C", "top, eV": null, "note": "No saddle was shown to join these forms. The path is a learned potential's or a straight one, which DFT checked only by single points."}, {"from": "B", "to": "A", "top, eV": null, "note": "No saddle was shown to join these forms. The path is a learned potential's or a straight one, which DFT checked only by single points."}]}, "notes_on_the_results": {"doubts": ["The fixed cell holds 0.26 eV of strain with the lowest interstitial, and in a larger one its energy would probably be lower by half of that or more.", "The fixed cell holds 0.34 eV of strain with the highest saddle of a further direction, and in a larger one its energy would probably be lower by half of that or more.", "The hop that limits travel within the (0 0 1) plane has no final energy, so that barrier is rougher.", "At a limiting saddle it's mostly the host's atoms that move, so its prefactor assumes a quantum of 20 meV for them.", "The barrier rests on a hop that DFT checked only by single points, as no descent from a saddle confirmed it. Without that hop the quicker settings give 3.74 eV, in place of 2.20."]}, "run_times": ["a perfect crystal, relaxed in r²SCAN in VASP, 4 runs (1 to 2 atoms): 68 to 289 s each on 32 vCPUs (AMD EPYC, Intel Xeon).", "a perfect crystal, relaxed in PBEsol in VASP, 3 runs (1 to 2 atoms): 49 to 114 s each on 32 vCPUs (AMD EPYC).", "a perfect crystal, relaxed in RPBE in VASP, 3 runs (1 to 2 atoms): 35 to 168 s each on 32 vCPUs (AMD EPYC, Intel Xeon).", "a perfect crystal, relaxed in r²SCAN+rVV10 in VASP, 3 runs (1 to 2 atoms): 68 to 114 s each on 32 vCPUs (AMD EPYC).", "a reference gas, relaxed in r²SCAN in VASP, with its vibrations, 3 runs (2 to 4 atoms): 186 to 377 s each on 16 vCPUs (AMD EPYC).", "a reference gas, relaxed in PBEsol in VASP, with its vibrations, 3 runs (2 to 4 atoms): 65 to 195 s each on 16 vCPUs (AMD EPYC, Intel Xeon).", "a reference gas, relaxed in RPBE in VASP, with its vibrations, 3 runs (2 to 4 atoms): 90 to 153 s each on 16 vCPUs (AMD EPYC).", "a reference gas, relaxed in r²SCAN+rVV10 in VASP, with its vibrations, 3 runs (2 to 4 atoms): 446 to 859 s each on 16 vCPUs (AMD EPYC).", "single points in r²SCAN and r²SCAN+rVV10 in VASP, with Bader charges by critic2, and r²SCAN's levels on the fine mesh, 8 runs (128 to 129 atoms): 2,892 to 7,988 s each on 32 vCPUs (AMD EPYC, Intel Xeon).", "a PBEsol single point in VASP, on the coarse mesh, 8 runs (128 to 129 atoms): 621 to 1,173 s each on 16 vCPUs (AMD EPYC, Intel Xeon).", "a RPBE single point in VASP, on the coarse mesh, 8 runs (128 to 129 atoms): 744 to 1,261 s each on 16 vCPUs (AMD EPYC, Intel Xeon).", "a search for forms and paths with the learned potential PET-OMat-S 1.0, which only proposes structures (129 atoms): 2,126 s on 8 vCPUs (Intel Xeon).", "a search for forms and paths with the learned potential PET-MAD-S 1.6, which only proposes structures (129 atoms): 6,661 s on 8 vCPUs (AMD EPYC).", "the choice of the next runs, with any further paths from the learned potential PET-OMat-S 1.0, 12 runs: 4 to 558 s each on 4 vCPUs (AMD EPYC, Intel Xeon).", "a r²SCAN single point in VASP, to screen a proposed structure, 66 runs (129 atoms): 489 to 1,575 s each on 16 vCPUs (AMD EPYC, Intel Xeon).", "a r²SCAN relaxation in VASP, with the guest's force constants, 8 runs (129 atoms): 1,631 to 6,724 s each on 32 vCPUs (AMD EPYC, Intel Xeon).", "a r²SCAN search for a saddle in VASP, with the guest's force constants and a descent to its ends, 8 runs (129 atoms): 3,476 to 12,641 s each on 32 vCPUs (AMD EPYC, Intel Xeon).", "PBEsol single points in VASP, with and without spin, 2 runs (129 atoms): 1,938 to 2,582 s each on 16 vCPUs (Intel Xeon)."]}